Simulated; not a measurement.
{"series": "Local modes of Zr_Al–H_i in α-Al₂O₃, by charge", "what_changes": "the charge", "about": "These values are gathered from the members' own records, and the series may have further members that aren't given here. A pair of members is compared in the methods that have both. The methods disagree on it if two put it in opposite orders, each by more than any stated margin, and it's otherwise too close to tell if one is within that margin. Signs are counted likewise. A percentage is null where the mean size is within the margin. Agreement between methods doesn't show that they're right.", "quantities": [{"quantity": "the harmonic wavenumber of the highest local vibrational mode of the defect's light atoms and their neighbours, in cm⁻¹", "methods_and_checks": ["Plane-wave PAW DFT in VASP, by finite displacements, in cells of 64 to 224 sites. Each method relaxes the defect itself, on one fixed lattice. A mode counts as local only outside the host's phonon bands, so a defect with none may still vibrate faster than one whose mode lies in a gap between them. Another method's value is for the mode that is highest in r²SCAN, though it may not be that method's own highest. It's r²SCAN's value times their ratio, which may be from a smaller cell or fewer k-points. A small v is a vacancy. For modes of H, r²SCAN passed a check against 43 measured lines, mostly stretches, in Si, Ge, III–V and II–VI compounds and oxides. Taking the anharmonic fundamental where one is given, it was 3.3% off on average and 12% at worst, and its changes between defects in one host were 15% off, with the right sign in all 61 that were over 3%. Ten of those stretches have only a harmonic value, which was 5% too high on average. With the same anharmonic shifts, HSE06 was about 4% off (mostly too high), PBEsol 6% (mostly too low) and RPBE 3%."], "members": [{"member": "-2", "note": "In r²SCAN it lies 175% above the host's phonon bands. The light atom with the largest share is H (99%), which is nearest to Al at 1.62 Å and Zr at 1.78 Å.", "r²SCAN": 2414.0, "HSE06": 2397.0, "PBEsol": 2352.0, "RPBE": 2384.0}, {"member": "-1", "note": "In r²SCAN it lies 164% above the host's phonon bands. The light atom with the largest share is H (99%), which is nearest to Al at 1.69 Å and Zr at 1.76 Å.", "r²SCAN": 2318.0, "HSE06": 2317.0, "PBEsol": 2280.0, "RPBE": 2306.0}, {"member": "0", "note": "In r²SCAN it lies 163% above the host's phonon bands. The light atom with the largest share is H (99%), which is nearest to Zr at 1.73 Å and Al at 1.78 Å.", "r²SCAN": 2308.0, "HSE06": 2301.0, "PBEsol": 2265.0, "RPBE": 2283.0}], "agreement": {"margin": 10.0, "all methods": {"on_each_member's_sign": {"agree": 3, "disagree": 0}, "on_each_pair's_order": {"agree": 2, "disagree": 0, "too_close_to_tell": 1}}, "HSE06 against r²SCAN": {"on_each_member's_sign": {"agree": 3, "disagree": 0}, "on_each_pair's_order": {"agree": 2, "disagree": 0, "too_close_to_tell": 1}, "mean_difference": -8.33, "mean_absolute_difference_as_percent_of_the_mean_size": 0.4, "mean_absolute_difference_in_changes_between_members_as_percent_of_their_mean_size": 15.1}, "PBEsol against r²SCAN": {"on_each_member's_sign": {"agree": 3, "disagree": 0}, "on_each_pair's_order": {"agree": 2, "disagree": 0, "too_close_to_tell": 1}, "mean_difference": -47.7, "mean_absolute_difference_as_percent_of_the_mean_size": 2.0, "mean_absolute_difference_in_changes_between_members_as_percent_of_their_mean_size": 22.6}, "RPBE against r²SCAN": {"on_each_member's_sign": {"agree": 3, "disagree": 0}, "on_each_pair's_order": {"agree": 2, "disagree": 0, "too_close_to_tell": 1}, "mean_difference": -22.3, "mean_absolute_difference_as_percent_of_the_mean_size": 1.0, "mean_absolute_difference_in_changes_between_members_as_percent_of_their_mean_size": 17.0}}}]}